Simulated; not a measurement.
{"material": "Pm-3m YbHg(110) on P-4m2 AlInP₂(100) [zincblende (110)]", "family": "metals on semiconductors and insulators", "design": {"substrate": "AlInP2", "film": "YbHg", "fit": 1}, "method": "One abrupt interface between two stoichiometric slabs in vacuum, at 0 K, with the film strained to the substrate. Indices are on the axes of each space group's standard setting. Each crystal was relaxed beforehand in r²SCAN+rVV10 in VASP. The learned potential PET-MAD ranked its faces and endings, and with D3 chose the arrangement, and but for magnetic metals and some other magnets set the film's thinning and inner displacements and each slab's far face, which DFT holds as they are. r²SCAN+rVV10 in our DFT code (PAW, 480 eV, dipole correction) relaxed up to 6 Å on each side of the interface, and the same atoms of each slab alone, for up to three pairs of endings. The values are those of the pair with the highest work of separation less the cost of its two cuts, which is the potential's less what the bare slabs gain in DFT. Band edges are those of the unstrained bulk crystals in HSE06, plus any spin–orbit shift from r²SCAN in VASP, lined up by the atoms' potentials in each slab's middle, and followed to the interface along any field there.", "check_against_measurements": {"summary": "The barriers were compared with published measurements on 249 pairs, whatever face was measured and with a pair's two barriers related by its measured gap, and were 0.45 eV off for electrons and 0.53 for holes (root mean square), with the largest misses on wide gaps. Their differences between two substrates under one metal beat predicting none, though for electrons only narrowly without the gaps of over 5 eV, but those between two metals on one substrate didn't: they were 0.44 eV off against 0.38, though 70% of those measured at 0.2 eV or more had the right sign. The works were compared with those of 62 pairs, mostly from liquid drops on ceramics or glass and then raised by 28% (the median by which the solid metals' calculated surface energies exceed their liquids' measured surface tensions), and were 0.76 J/m² too high on average, most of all on nitrides, SiC and diamond, and their differences were worse than predicting none (1.04 against 0.54 J/m²). The dipole is unchecked. Where two metals' barriers were calculated to differ by 0.65 eV or more, the measured difference was typically a third of that, so a ranking of metals is the calculation's, and may not hold in real contacts. The 25 electron barriers that were calculated at 0.6 eV or less, with 1.5 eV or more for holes, were 0.5 eV too low on average. About a fifth of the library was added after this comparison: most of its magnets, ordered alloys and semimetals, every crystal of over 24 atoms, and those with Pr, Nd or a noble gas. Eleven electron barriers with those metals, seven of them Cr's, were then 0.77 eV off, or 0.43 without Cr on BN, which was 2.2 eV too low. Three more were stopped unfinished.", "properties": {"electron barrier": {"bar": "missed, with an error in a change of substrate of 0.63 eV, against a bar of 0.40 and 1.31 for predicting no change", "least_change_taken_as_resolved": "0.65 eV"}, "hole barrier": {"bar": "missed, with an error in a change of substrate of 0.80 eV, against a bar of 0.40 and 1.71 for predicting no change", "least_change_taken_as_resolved": "0.8 eV"}}, "failed": {"a barrier's change between two metals on one substrate": "an error of 0.44 eV, against a bar of 0.40 and 0.38 for predicting no change", "work of separation": "an error in a change of 1.04 J/m², against a bar of 0.45 and 0.54 for predicting no change"}}, "warnings": ["Under this face, AlInP₂'s ordered cell has planes with unlike shares of In and Al, where a random alloy's are alike. So its bare levels and the values belong to this ordering and ending, and needn't be the alloy's.", "AlInP₂ is a small ordered cell, which stands for a crystal whose mixed atoms are usually disordered. Its gap and band edges may differ from a random one's by a few tenths of an eV.", "Nothing tests how far the two crystals would react in time, or whether this interface could be grown. Other faces, endings or oxygen contents can give very different values."], "caution": "Some of these results are doubtful; see the notes after them.", "substrate": {"formula": "AlInP2", "space_group": "P-4m2", "lattice_lengths_A": [4.0, 4.0, 5.688], "face": "(100)", "cells_in_the_ending": 1, "outer_planes_before_relaxing": "InP, AlP at 2.0 Å", "on_the_relaxed_bare_face": "each element's outermost atom lies at a depth of 0.0 Å for P, 0.6 Å for In and 2.1 Å for Al", "hse06_gap_eV": 2.19, "r2scan_rvv10_gap_without_spin_orbit_coupling_eV": 1.84, "spin_orbit_coupling_included": true, "bare_ionisation_energy_eV": 5.77, "bare_electron_affinity_eV": 3.59}, "film": {"formula": "YbHg", "space_group": "Pm-3m", "lattice_lengths_A": [3.637, 3.637, 3.637], "face": "(110)", "cells_in_the_ending": 1, "outer_planes_before_relaxing": "YbHg, YbHg at 2.6 Å", "on_the_relaxed_bare_face": "each element's outermost atom lies at a depth of 0.0 Å for Yb and 0.4 Å for Hg", "note": "The lattice lengths are the unstrained crystal's, and the bare levels the strained film's.", "bare_work_function_eV": 3.35}, "fit": "4 cells of YbHg(110) on 3 of AlInP₂(100), with [001] along [011], in 68.2 Å² and 100 atoms; the film is strained by −4.2% and −4.8% in the plane and +3.5% along its normal", "values": {"electron_barrier_eV": 1.0, "hole_barrier_eV": 1.19, "work_of_separation_J_per_m2": 1.56, "shortest_distance_across_A": 2.71, "interface_dipole_eV": -1.23}, "standard_errors": {}, "definitions": {"electron_barrier_eV": "The substrate's conduction edge less the Fermi level.", "hole_barrier_eV": "The Fermi level less the substrate's valence edge.", "work_of_separation_J_per_m2": "The energy to part the interface into two relaxed slabs, with the film still strained.", "shortest_distance_across_A": "The shortest distance between an atom of the substrate and one of the film.", "interface_dipole_eV": "How far joining raises the film's levels against the substrate's, from where a common vacuum level puts them."}, "search": ["the learned potential PET-MAD, with D3's dispersion, relaxed 32 placings of 2 pairs of endings, and has a work of separation of 1.53 J/m² for this one", "AlInP₂ ends, before relaxing and in one cell of its face, in InP, AlP at 2.0 Å", "YbHg ends, before relaxing and in one cell of its face, in YbHg, YbHg at 2.6 Å", "AlInP₂'s indices are on its ordered cell's axes, and its (100) is the (110) face of its parent zincblende", "the potential has no spin, and was given Ca in place of Yb"], "other_endings": ["in the same DFT with AlInP₂ ending in AlP, InP at 2.0 Å, which ranks 0.10 J/m² behind: electron barrier 0.68 eV, hole barrier 1.51 eV, dipole −1.08 eV and work of separation 1.47 J/m², with a bare ionisation energy of 5.94 eV for AlInP₂ and Yb–P nearest across (its joined cell's furthest atom, of Yb, moved 1.79 Å; less sure, for a rearranged joined cell, the start of a reaction or of mixing and a slab that may have changed form)"], "bonding": "shortest distance across 2.71 Å (Yb–P, the film's atom first); contacts within 1.17 times their covalent radii and 0.7 Å of both atoms' shortest: Yb–P 10.3 per nm² at 2.71–3.20 Å, Hg–In 5.9 per nm² at 2.90–3.18 Å, Yb–In 8.8 per nm² at 2.92–3.55 Å", "structure": {"cell_A": [[4.0, 5.688, 0.0], [-7.999, 5.688, 0.0], [0.0, 0.0, 46.08]], "symbols": "Al P In P Al P In P Al P In P Al P In P Al P In P Al P In P Al P In P Al P In P Al P In P Al P In P Al P In P Al P In P Al P In P Al P In P Al P In P Yb Hg Yb Hg Yb Hg Yb Hg Yb Hg Yb Hg Yb Hg Yb Hg Yb Hg Yb Hg Yb Hg Yb Hg Yb Hg Yb Hg Yb Hg Yb Hg Yb Hg Yb Hg Yb Hg Yb Hg", "substrate_atoms": 60, "positions_from_the_learned_potential_A": [[-2.0, 8.16, 7.57], [-4.0, 7.14, 6.89], [-4.0, 5.71, 9.02], [-2.0, 9.85, 9.18], [-2.0, 8.52, 11.16], [-4.0, 7.21, 11.1], [-4.0, 5.69, 13.13], [-2.0, 9.83, 13.13], [-2.0, 8.53, 15.13], [-4.0, 7.24, 15.13], [-4.0, 5.69, 17.13], [-2.0, 9.83, 17.13], [-2.0, 8.53, 19.13], [-4.0, 7.24, 19.13], [-3.97, 5.66, 21.1], [-1.99, 9.86, 21.1], [-1.92, 8.55, 23.07], [-3.99, 7.34, 22.98], [-4.15, 6.06, 25.09], [-1.77, 9.68, 25.1], [-6.0, 8.16, 7.57], [-0.0, 1.45, 6.89], [0.0, 0.02, 9.02], [2.0, 4.16, 9.18], [-6.0, 8.52, 11.16], [0.0, 1.53, 11.1], [0.0, 0.0, 13.13], [2.0, 4.14, 13.13], [-6.0, 8.53, 15.13], [0.0, 1.55, 15.13], [0.0, 0.0, 17.13], [2.0, 4.14, 17.13], [-6.0, 8.53, 19.13], [0.0, 1.55, 19.13], [3.97, 5.7, 21.17], [1.97, 4.15, 21.1], [1.93, 2.8, 23.04], [-0.06, 1.47, 23.29], [-3.94, 10.96, 25.17], [1.89, 3.92, 25.07], [-2.0, 2.47, 7.57], [-0.0, 7.14, 6.89], [0.0, 5.71, 9.02], [-2.0, 4.16, 9.18], [-2.0, 2.83, 11.16], [0.0, 7.21, 11.1], [0.0, 5.69, 13.13], [-2.0, 4.14, 13.13], [-2.0, 2.84, 15.13], [0.0, 7.24, 15.13], [0.0, 5.69, 17.13], [-2.0, 4.14, 17.13], [-2.0, 2.84, 19.13], [0.0, 7.24, 19.13], [0.01, 5.72, 21.16], [-1.96, 4.13, 21.13], [-2.01, 2.94, 23.2], [0.06, 7.24, 23.17], [0.11, 5.81, 25.29], [-2.08, 4.35, 25.15], [2.12, 4.66, 39.19], [-2.88, 10.34, 38.52], [-3.87, 8.93, 35.89], [3.13, 6.08, 36.42], [2.12, 4.66, 33.24], [-2.88, 10.35, 33.24], [-3.93, 8.95, 30.44], [3.17, 6.15, 30.42], [2.15, 4.64, 27.72], [-7.0, 5.22, 27.97], [-1.88, 7.5, 39.19], [1.12, 7.5, 38.52], [0.13, 6.08, 35.89], [-0.87, 8.93, 36.42], [-1.88, 7.5, 33.24], [1.12, 7.5, 33.24], [0.17, 6.03, 30.68], [-0.96, 8.81, 30.26], [-2.15, 7.71, 27.17], [0.97, 7.36, 27.99], [0.12, 1.81, 39.19], [-4.88, 7.5, 38.52], [-5.87, 6.08, 35.89], [1.13, 3.24, 36.42], [0.12, 1.81, 33.24], [-4.88, 7.5, 33.24], [-5.8, 6.04, 30.59], [1.03, 3.1, 30.26], [-0.33, 2.44, 26.35], [-5.06, 7.37, 27.82], [-3.88, 4.66, 39.19], [-0.88, 4.66, 38.52], [-1.87, 3.24, 35.89], [-2.87, 6.08, 36.42], [-3.88, 4.66, 33.24], [-0.88, 4.66, 33.24], [-1.96, 3.24, 30.48], [-2.82, 6.15, 30.27], [-3.88, 4.48, 27.54], [-0.91, 4.91, 28.15]], "relaxed_positions_A": [[-2.0, 8.16, 7.57], [-4.0, 7.14, 6.89], [-4.0, 5.71, 9.02], [-2.0, 9.85, 9.18], [-2.0, 8.52, 11.16], [-4.0, 7.21, 11.1], [-4.0, 5.69, 13.13], [-2.0, 9.83, 13.13], [-2.0, 8.53, 15.13], [-4.0, 7.24, 15.13], [-4.0, 5.69, 17.13], [-2.0, 9.83, 17.13], [-2.0, 8.53, 19.13], [-4.0, 7.24, 19.13], [-3.97, 5.67, 21.12], [-2.0, 9.86, 21.12], [-1.91, 8.56, 23.11], [-3.99, 7.37, 22.99], [-4.12, 6.12, 25.12], [-1.73, 9.67, 25.17], [-6.0, 8.16, 7.57], [-0.0, 1.45, 6.89], [0.0, 0.02, 9.02], [2.0, 4.16, 9.18], [-6.0, 8.52, 11.16], [0.0, 1.53, 11.1], [0.0, 0.0, 13.13], [2.0, 4.14, 13.13], [-6.0, 8.53, 15.13], [0.0, 1.55, 15.13], [0.0, 0.0, 17.13], [2.0, 4.14, 17.13], [-6.0, 8.53, 19.13], [0.0, 1.55, 19.13], [3.97, 5.7, 21.18], [1.97, 4.14, 21.1], [1.92, 2.81, 23.06], [-0.05, 1.46, 23.31], [-3.91, 10.96, 25.23], [1.87, 3.93, 25.11], [-2.0, 2.47, 7.57], [-0.0, 7.14, 6.89], [0.0, 5.71, 9.02], [-2.0, 4.16, 9.18], [-2.0, 2.83, 11.16], [0.0, 7.21, 11.1], [0.0, 5.69, 13.13], [-2.0, 4.14, 13.13], [-2.0, 2.84, 15.13], [0.0, 7.24, 15.13], [0.0, 5.69, 17.13], [-2.0, 4.14, 17.13], [-2.0, 2.84, 19.13], [0.0, 7.24, 19.13], [0.0, 5.7, 21.14], [-1.97, 4.12, 21.15], [-2.01, 2.92, 23.22], [0.05, 7.23, 23.15], [0.07, 5.85, 25.3], [-2.08, 4.3, 25.19], [2.13, 4.65, 39.0], [-2.87, 10.34, 38.33], [-3.86, 8.92, 35.7], [3.13, 6.08, 36.23], [2.13, 4.66, 33.05], [-2.87, 10.34, 33.05], [-3.94, 8.98, 30.39], [3.16, 6.16, 30.37], [2.14, 4.69, 27.7], [-7.03, 5.32, 27.99], [-1.87, 7.5, 39.0], [1.13, 7.5, 38.33], [0.14, 6.08, 35.7], [-0.86, 8.92, 36.23], [-1.87, 7.5, 33.05], [1.13, 7.5, 33.05], [0.17, 6.03, 30.54], [-0.96, 8.8, 30.15], [-2.16, 7.75, 27.3], [1.01, 7.42, 27.86], [0.13, 1.81, 39.0], [-4.87, 7.5, 38.33], [-5.86, 6.08, 35.7], [1.14, 3.23, 36.23], [0.13, 1.81, 33.05], [-4.87, 7.5, 33.05], [-5.77, 6.02, 30.56], [1.02, 3.07, 30.09], [-0.28, 2.46, 26.34], [-5.05, 7.41, 27.87], [-3.87, 4.65, 39.0], [-0.87, 4.65, 38.33], [-1.86, 3.24, 35.7], [-2.86, 6.08, 36.23], [-3.87, 4.66, 33.05], [-0.87, 4.66, 33.05], [-1.96, 3.25, 30.4], [-2.84, 6.18, 30.13], [-3.93, 4.53, 27.55], [-0.94, 4.89, 28.07]], "largest_force_eV_per_A": 0.032}, "notes_on_the_results": {"known_limit": "Against measurements of liquid metals on crystals with a gap, this method's works of separation did worse than predicting no change. They are those of ideal, clean faces, and can be many times the measured ones, above all on diamond, SiC and nitrides. ", "warnings": ["The joined cell has rearranged, moving an atom of Yb in YbHg by 1.6 Å, and another search could end elsewhere.", "In the joined cell, through much of the slab of YbHg, some distances between neighbours have changed by about 0.4 Å beyond any strain, so it may no longer have the structure that is named."]}, "run_times": ["structure search with the learned potential PET-MAD and D3 (100 atoms): 163 s on 16 vCPUs (AMD EPYC).", "r²SCAN+rVV10 potentials and edges of a bulk crystal in our DFT code (4 atoms): 5 s on 16 vCPUs (AMD EPYC).", "HSE06 band edges of a bulk crystal in our DFT code (4 atoms): 7 s on 16 vCPUs (AMD EPYC).", "r²SCAN+rVV10 relaxation of a slab in our DFT code, 3 runs (40 to 100 atoms): 371 to 1,901 s each on 16 vCPUs (Intel Xeon).", "r²SCAN+rVV10 single point of a slab in our DFT code, 3 runs (40 to 100 atoms): 755 to 2,970 s each on 16 vCPUs (Intel Xeon).", "r²SCAN+rVV10 relaxation of a slab in our DFT code, 2 runs (60 atoms): 63 to 70 s each on 16 vCPUs (Intel Xeon).", "r²SCAN+rVV10 single point of a slab in our DFT code, 2 runs (60 atoms): 48 to 97 s each on 16 vCPUs (AMD EPYC, Intel Xeon)."]}